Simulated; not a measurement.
{"property": "nucleation of a metal on a surface: a small cluster, flat against heaped", "metal": "Mg", "atoms": 5, "substrate": "Ru(0001)", "series": ["Mg clusters on Ru(0001), by the number of atoms", "Clusters of 5 atoms on Ru(0001), by the metal", "Clusters of 5 Mg atoms, by the substrate"], "slab": "The slab was cut from the bulk crystal, and its lowest 32 atoms are held. Its cell has 64 atoms.", "method": "Plane-wave PAW DFT, with a dipole correction, a 3×3 k-mesh and 0.15 eV of Gaussian smearing, from which the energies are extrapolated to none. r²SCAN+rVV10 (cutoff 450 eV) chose the structures. RPBE (420 eV) and PBEsol (420 eV) relaxed those again wherever they give a value, with no wider search. Each of these has its own lattice constant, with r²SCAN+rVV10's c/a. In the DFT code each final energy had a search for lower electronic states with collinear spins, which doesn't try every magnetic order. There is no spin–orbit, zero-point or thermal term, and no vibrations were calculated. The free atom is in each method's lowest state, which needn't be the real atom's.", "search": "The learned potentials PET-MAD-S v1.6.0 and PET-OMat-S v1.0.0 (with D3) relaxed 200 random, grown and altered starts, and any that split or came within 4.3 Å of its periodic image was dropped. r²SCAN+rVV10 at 450 eV on a 2×2 k-mesh shifted off Γ began to relax 13 of their low structures, and went on with 5, of which 3 had the full settings. A potential also chose some of the relaxations' steps, but every structure here ends on DFT's own forces (at most 0.06 eV/Å, or 0.08 in the other relaxed methods).", "definitions": "A cluster is heaped if an atom sits on top of others, or stands over 1.2 Å above one and clearly further from the slab, so an upright one counts. Any other is called flat, and can be tilted, puckered or even three-dimensional. Either may be a saddle. One under which a bond of the slab has parted counts apart, as reacted. Reactions, alloying and defects weren't searched for. But for their difference, the energies are of the lower of flat and heaped, and a positive binding is a gain.", "known_errors": "This method missed our own marks against measurements. In r²SCAN+rVV10, dimers' binding on metals had a median error of 47% (0.09 eV; always guessing the measured median gives 34%), too strong in 6 of 14, with the right sign in 10 of 11 changes over 0.1 eV. Lone atoms' binding, nearly all on metals, had a median error of 26% (0.53 eV; always guessing the measured median gives 15%), too strong in 21 of 26, with the right sign in 48 of 62 changes over 0.1 eV. Whether the flat cluster of six is the lower gave the observed wetting in 50 of 59 pairs, and wrongly said 'wets' in 9 and 'does not wet' in 0, while guessing that metals alone are wetted gets 50. No nitride, silica or passivated face was among these. A search of twice the effort from another seed, on 25 random pairs of this sort, ended over 0.1 eV lower for 8 of 129 structures and as much higher for 1 (by at most 1.2 eV, or 11% of that one's binding against free atoms). It found 6 forms that the first hadn't, and missed 3. With a denser mesh (and a metal one layer thicker) or a wider sheet, the binding per atom of 12 clusters of four against free atoms moved by at most 0.09 eV (2%). Heaped less flat moved by at most 0.11 eV (10% of its mean size), but for one case whose new search missed the lowest heap, by 2.0 eV.", "doubts": ["Some of these results are doubtful; see the notes after them."], "energies_eV": {"heaped less flat, for the whole cluster (positive if flat is lower)": {"r²SCAN+rVV10": 1.09, "RPBE": 0.79, "PBEsol": 1.03}, "binding per atom, against lone adatoms": {"r²SCAN+rVV10": -0.12, "RPBE": -0.07, "PBEsol": -0.13}, "binding of the last atom, against a lone adatom": {"r²SCAN+rVV10": -0.14, "RPBE": -0.06, "PBEsol": -0.16}, "energy per atom over the bulk metal": {"r²SCAN+rVV10": -0.77, "RPBE": -0.58, "PBEsol": -0.75}, "binding per atom, against free atoms": {"r²SCAN+rVV10": 2.58, "RPBE": 1.91, "PBEsol": 2.47}, "binding against two clusters, of 3 and 2 atoms": {"r²SCAN+rVV10": -0.2, "RPBE": -0.11, "PBEsol": -0.22}}, "agreement_on_the_sign": {"heaped less flat, for the whole cluster (positive if flat is lower)": "all 3 methods agree", "binding per atom, against lone adatoms": "all 3 methods agree"}, "structures_in_r²SCAN+rVV10": {"surface_cell_ang": [[10.79, 0.0], [5.39, 9.34]], "flat": {"shape": "planar", "raised_atoms": 0, "distances_between_neighbours_ang": [3.05, 3.05, 3.08, 3.08, 3.15, 3.15, 3.15], "each_atom's_nearest_in_the_slab_ang": ["Ru 2.65, Ru 2.69, Ru 2.87", "Ru 2.71, Ru 2.71, Ru 2.85", "Ru 2.56, Ru 2.78, Ru 2.81", "Ru 2.64, Ru 2.69, Ru 2.87", "Ru 2.56, Ru 2.77, Ru 2.81"], "heights_over_the_clean_slab's_highest_atom_but_H_ang": [2.23, 2.3, 2.19, 2.23, 2.19], "largest_move_of_a_slab_atom_but_H_ang": 0.09, "bader_charge_e": 5.58, "atoms'_Hirshfeld_moments_muB": [0.0, 0.0, 0.0, 0.0, 0.0], "moment_of_the_cell_muB": 0.0, "work_function_eV": 3.54, "binding_within_the_cluster_lifted_off_and_frozen_eV": 1.37, "binding_of_that_frozen_cluster_to_the_slab_eV": 11.56, "distance_to_its_periodic_image_ang": 4.7, "atoms_from_its_middle_ang": ["Mg -0.62 -2.18 0.00", "Mg 0.95 0.55 0.07", "Mg 2.46 -2.09 -0.04", "Mg -2.20 0.55 0.00", "Mg -0.59 3.17 -0.04"], "nearest_slab_atoms_ang": ["Ru 3.57 -2.68 -2.27", "Ru -0.54 4.43 -2.27", "Ru -3.28 -0.35 -2.24", "Ru -1.94 -2.67 -2.24", "Ru 0.82 -2.68 -2.21", "Ru -1.91 2.05 -2.21", "Ru 0.83 2.05 -2.19", "Ru 2.19 -0.31 -2.19", "Ru -0.56 -0.32 -2.18"]}, "heaped": {"shape": "three-dimensional", "raised_atoms": 1, "distances_between_neighbours_ang": [2.98, 2.98, 2.99, 2.99, 3.19, 3.19, 3.41, 3.42], "each_atom's_nearest_in_the_slab_ang": ["Ru 2.62, Ru 2.79, Ru 2.80", "Ru 2.62, Ru 2.79, Ru 2.81", "Ru 2.62, Ru 2.79, Ru 2.81", "Ru 4.28", "Ru 2.62, Ru 2.78, Ru 2.80"], "heights_over_the_clean_slab's_highest_atom_but_H_ang": [2.23, 2.25, 2.25, 4.1, 2.23], "largest_move_of_a_slab_atom_but_H_ang": 0.07, "bader_charge_e": 3.97, "atoms'_Hirshfeld_moments_muB": [0.0, 0.0, 0.0, 0.0, 0.0], "moment_of_the_cell_muB": 0.0, "work_function_eV": 3.55, "binding_within_the_cluster_lifted_off_and_frozen_eV": 1.63, "binding_of_that_frozen_cluster_to_the_slab_eV": 10.2, "distance_to_its_periodic_image_ang": 6.3, "atoms_from_its_middle_ang": ["Mg -2.28 -0.52 -0.38", "Mg 0.68 -2.24 -0.36", "Mg 2.28 0.53 -0.36", "Mg 0.00 0.00 1.49", "Mg -0.68 2.23 -0.38"], "nearest_slab_atoms_ang": ["Ru -3.45 -1.19 -2.63", "Ru -0.70 3.59 -2.63", "Ru 0.66 -3.54 -2.64", "Ru 3.39 1.20 -2.64", "Ru 0.67 1.18 -2.58", "Ru -0.69 -1.17 -2.58", "Ru 2.01 -1.16 -2.57", "Ru -2.07 1.19 -2.58"]}}, "lone_adatom": {"binding_against_the_free_atom_eV": {"r²SCAN+rVV10": 2.7, "RPBE": 1.97, "PBEsol": 2.6}, "in_r²SCAN+rVV10": {"each_atom's_nearest_in_the_slab_ang": ["Ru 2.67, Ru 2.67, Ru 2.67"], "heights_over_the_clean_slab's_highest_atom_but_H_ang": [2.12], "largest_move_of_a_slab_atom_but_H_ang": 0.06, "bader_charge_e": 1.23, "atoms'_Hirshfeld_moments_muB": [0.0], "moment_of_the_cell_muB": 0.0, "work_function_eV": 4.25}}, "free_atom's_unpaired_electrons": {"r²SCAN+rVV10": 0.0, "RPBE": 0.0, "PBEsol": 0.0}, "bulk_metal_cohesive_energy_eV": {"r²SCAN+rVV10": 1.82, "RPBE": 1.33, "PBEsol": 1.72}, "clean_slab_in_r²SCAN+rVV10": {"work_function_eV": 5.15}, "other_runs": "Those of the lone adatom, the clean slab and the other references are in this pair's record of two atoms, and each smaller cluster's in its own.", "notes_on_the_results": {"doubts": ["The program questioned the state or energy of the lone adatom in r²SCAN+rVV10 (unconfirmed_nonmagnetic_state), the flat cluster of 4 in r²SCAN+rVV10 (unconfirmed_nonmagnetic_state), the flat cluster in r²SCAN+rVV10 (unconfirmed_nonmagnetic_state) and the heaped cluster in r²SCAN+rVV10 (unconfirmed_nonmagnetic_state)."]}, "run_times": ["search for a cluster's structures on the learned potential PET-MAD-S v1.6.0 (69 atoms): 586 s on 8 vCPUs (AMD EPYC).", "search for a cluster's structures on the learned potential PET-OMat-S v1.0.0 (69 atoms): 281 s on 8 vCPUs (AMD EPYC).", "r²SCAN+rVV10 points of a first look at a cluster (first steps chosen on PET-MAD-S v1.6.0, corrected to them), in the DFT code, 8 runs (69 atoms): 74 to 227 s each on 8 vCPUs (AMD EPYC, AMD EPYC 9755, Intel Xeon).", "r²SCAN+rVV10 points of a first look at a cluster (first steps chosen on PET-OMat-S v1.0.0, corrected to them), in the DFT code, 5 runs (69 atoms): 91 to 160 s each on 8 vCPUs (AMD EPYC, AMD EPYC 9755, Intel Xeon).", "r²SCAN+rVV10 points that relax a cluster, with the search for lower states (first steps chosen on PET-MAD-S v1.6.0, corrected to them), in the DFT code, 2 runs (69 atoms): 1,142 to 1,692 s each on 16 vCPUs (AMD EPYC).", "r²SCAN+rVV10 points that relax a cluster, with the search for lower states (first steps chosen on PET-OMat-S v1.0.0, corrected to them), in the DFT code (69 atoms): 3,014 s on 16 vCPUs (Intel Xeon).", "RPBE points that relax a cluster, with the search for lower states (first steps chosen on PET-MAD-S v1.6.0, corrected to them), in the DFT code (69 atoms): 425 s on 16 vCPUs (AMD EPYC 9755).", "PBEsol points that relax a cluster, with the search for lower states (first steps chosen on PET-MAD-S v1.6.0, corrected to them), in the DFT code (69 atoms): 237 s on 16 vCPUs (AMD EPYC).", "r²SCAN+rVV10 single points of a cluster lifted off its slab, with the search for lower states, in the DFT code, 2 runs (5 atoms): 115 to 199 s each on 8 vCPUs (AMD EPYC 9755, Intel Xeon).", "RPBE points that relax a cluster, with the search for lower states (first steps chosen on PET-OMat-S v1.0.0, corrected to them), in the DFT code (69 atoms): 422 s on 16 vCPUs (Intel Xeon 6975P-C).", "PBEsol points that relax a cluster, with the search for lower states (first steps chosen on PET-OMat-S v1.0.0, corrected to them), in the DFT code (69 atoms): 334 s on 16 vCPUs (AMD EPYC 9755)."]}